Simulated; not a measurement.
{"formula": "BaTi10S16", "space_group": "P-1", "property": "band gap", "method": {"name": "HSE06, without phonons or spin–orbit coupling", "program": "dft", "known_error": "In our tests on 44 magnetic insulators of 3d metals, HSE06 missed the measured gap, mostly an edge of absorption, by 0.7 eV on average, and was usually too wide."}, "notes": ["HSE06 can hold up moments and open a false gap in a compound that is really a metal, as many with one d electron or a mixed valence are.", "The remaining notes are on the crystal's structure and ground state.", "Without a U, r²SCAN can turn an insulating sulfide or selenide with moments into a metal, as r²SCAN did GaV₄S₈ in our tests, though most such metals had no gap in HSE06 either.", "r²SCAN can give a metal moments that are too large, or that the real one lacks, and can choose the wrong order."], "caution": "Some of these results are doubtful; see the notes after them.", "structure": {"cell": {"a": 6.866, "b": 9.052, "c": 9.523, "alpha": 99.36, "beta": 111.12, "gamma": 100.95}, "sites": [["Ba", "1a", 0, 0, 0], ["Ti", "1b", 0, 0, 0.5], ["Ti", "1f", 0.5, 0, 0.5], ["Ti", "2i", 0.0291, 0.4155, 0.851], ["Ti", "2i", 0.1724, 0.6727, 0.5089], ["Ti", "2i", 0.3264, 0.3255, 0.4913], ["Ti", "2i", 0.4714, 0.588, 0.1491], ["S", "2i", 0.0431, 0.8248, 0.674], ["S", "2i", 0.1299, 0.8477, 0.336], ["S", "2i", 0.1705, 0.6778, 0.0032], ["S", "2i", 0.205, 0.4831, 0.6683], ["S", "2i", 0.2954, 0.517, 0.3319], ["S", "2i", 0.329, 0.3244, 0.9976], ["S", "2i", 0.3694, 0.152, 0.6629], ["S", "2i", 0.4567, 0.1753, 0.3263]], "relaxed_in": "r²SCAN", "starting_structure": "a guess, made by putting other elements into another crystal's structure, and relaxing or resizing it with learned potentials"}, "values": {"band_gap_eV": 0.47, "gap_type": null, "least_direct_gap_eV": null, "sizes_of_the_largest_moments_within_atomic_spheres_μB": {"Ti": 0.65}}, "ground_state": {"method": "r²SCAN", "program": "dft", "energy_above_hull_meV_per_atom": 0, "band_gap_eV": 0.0, "magnetic_order": "antiferromagnetic", "kind_of_order_is_decided_in_this_method": false}, "notes_on_the_results": {"notes": ["Whether the gap is direct is left open, since the calculated cell, of 54 atoms, is nearly 4 copies of a smaller one, whose bands it folds together.", "HSE06's run for the gap ends with other moments than the ground state's: the moment on one Ti goes from 0.04 to 0.63 μB.", "The remaining notes are on the crystal's structure and ground state.", "The magnetic order is undecided, since the lowest states are too close to rank with confidence."]}, "run_times": {"this_property": ["HSE06 single point with band energies, 5 runs (54 atoms, 6 k-points, spin-polarised): from 2.3 min (bands at 7 k-points) to 4.1 min (bands at 14 k-points) on 32 vCPUs (AMD EPYC), summing to 17 min.", "PBEsol+U single point, 2 runs (54 atoms, 4 k-points, spin-polarised): 18 to 19 s each on 16 vCPUs (AMD EPYC).", "PBEsol+U search for the lowest filling of the orbitals (54 atoms, 4 k-points, spin-polarised, light settings): 4.4 min on 16 vCPUs (AMD EPYC).", "Together these used 10 vCPU-hours."]}}